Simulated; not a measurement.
{"material": "F-43m GaP(110) on Pm-3m LaAlO₃(110)", "family": "junctions of semiconductors and insulators", "design": {"substrate": "LaAlO3 Pm-3m", "film": "GaP", "fit": 1}, "method": "One abrupt interface between two stoichiometric slabs in vacuum, at 0 K, with the film strained to the substrate. Indices are on the axes of each space group's standard setting. Each crystal was relaxed beforehand in r²SCAN+rVV10 in VASP. The learned potential PET-MAD ranked its faces and endings, and with D3 chose the arrangement, and but for magnetic metals and some other magnets set the film's thinning and inner displacements and each slab's far face, which DFT holds as they are. r²SCAN+rVV10 in our DFT code (PAW, 480 eV, dipole correction) relaxed up to 6 Å on each side of the interface, and the same atoms of each slab alone, for up to three pairs of endings. The values are those of the pair with the highest work of separation less the cost of its two cuts, which is the potential's less what the bare slabs gain in DFT. Band edges are those of the unstrained bulk crystals in HSE06, plus any spin–orbit shift from r²SCAN in VASP, lined up by the atoms' potentials in each slab's middle, and followed to the interface along any field there.", "check_against_measurements": {"summary": "The valence offsets were compared with published measurements on 103 pairs, whatever face was measured, and the conduction offsets on 40, many of them derived from measured gaps. They were 0.91 and 0.93 eV off (root mean square). Half of the valence offsets were within 0.38 eV, but 19 missed by over 1 eV, and the worst by 3.9 eV. Sorted afterwards, those with a face that is said to be made neutral by a partly filled plane, or with a warning of a field, did no better than predicting no change, and those with a gap of over 6 eV were about 1.2 eV off. The work and the dipole are unchecked. About a fifth of the library was added after this comparison: most of its magnets, ordered alloys and semimetals, every crystal of over 24 atoms, and those with Pr, Nd or a noble gas.", "properties": {"valence offset": {"bar": "missed, with a mean error in a change of 0.92 eV, against a bar of 0.35 and 1.76 for predicting no change", "least_change_taken_as_resolved": "0.95 eV"}, "conduction offset": {"bar": "missed, with a mean error in a change of 0.70 eV, against a bar of 0.35 and 1.42 for predicting no change", "least_change_taken_as_resolved": "0.95 eV"}}}, "known_limit": "Our DFT code often warns that a k-mesh, which is shifted off Γ, lacks the crystal's symmetry. For 107 bulk crystals with that warning, the HSE06 gaps were within 0.1 eV of VASP's. Its effect on the slabs is untested.", "warnings": ["Nothing tests how far the two crystals would react in time, or whether this interface could be grown. Other faces, endings or oxygen contents can give very different values."], "caution": "Some of these results are doubtful; see the notes after them.", "substrate": {"formula": "LaAlO3", "space_group": "Pm-3m", "lattice_lengths_A": [3.775, 3.775, 3.775], "face": "(110)", "cells_in_the_ending": 1, "outer_planes_before_relaxing": "O, LaAlO at 1.3 Å, O₂ at 2.7 Å (the cut goes through a plane of O₂, and leaves it partly filled, with O)", "on_the_relaxed_bare_face": "each element's outermost atom lies at a depth of 0.0 Å for O, 0.9 Å for La and 1.1 Å for Al", "hse06_gap_eV": 4.87, "r2scan_rvv10_gap_without_spin_orbit_coupling_eV": 4.0, "spin_orbit_coupling_included": true, "bare_ionisation_energy_eV": 7.4, "bare_electron_affinity_eV": 2.53}, "film": {"formula": "GaP", "space_group": "F-43m", "lattice_lengths_A": [5.434, 5.434, 5.434], "face": "(110)", "cells_in_the_ending": 1, "outer_planes_before_relaxing": "GaP, GaP at 1.9 Å", "on_the_relaxed_bare_face": "each element's outermost atom lies at a depth of 0.0 Å for P and 0.6 Å for Ga", "note": "The lattice lengths are the unstrained crystal's, and the bare levels the strained film's.", "hse06_gap_eV": 2.21, "r2scan_rvv10_gap_without_spin_orbit_coupling_eV": 1.79, "spin_orbit_coupling_included": true, "bare_ionisation_energy_eV": 5.69, "bare_electron_affinity_eV": 3.48}, "fit": "1 cell of GaP(110) on 1 of LaAlO₃(110), with [1-10] along [001], in 20.2 Å² and 55 atoms; the film is strained by −1.8% and −1.8% in the plane and +1.1% along its normal", "values": {"valence_offset_eV": 3.4, "conduction_offset_eV": 0.75, "work_of_separation_J_per_m2": 1.57, "shortest_distance_across_A": 1.96, "interface_dipole_eV": 1.7, "alignment": "staggered (type II), with the lower conduction edge in LaAlO₃ and the higher valence edge in GaP"}, "standard_errors": {}, "definitions": {"valence_offset_eV": "The film's valence edge less the substrate's.", "conduction_offset_eV": "The film's conduction edge less the substrate's.", "work_of_separation_J_per_m2": "The energy to part the interface into two relaxed slabs, with the film still strained.", "shortest_distance_across_A": "The shortest distance between an atom of the substrate and one of the film.", "interface_dipole_eV": "How far joining raises the film's levels against the substrate's, from where a common vacuum level puts them."}, "search": ["the learned potential PET-MAD, with D3's dispersion, relaxed 32 placings, and has a work of separation of 1.64 J/m² for this one", "LaAlO₃ ends, before relaxing and in one cell of its face, in O, LaAlO at 1.3 Å, O₂ at 2.7 Å (the cut goes through a plane of O₂, and leaves it partly filled, with O)", "GaP ends, before relaxing and in one cell of its face, in GaP, GaP at 1.9 Å"], "other_endings": [], "bonding": "shortest distance across 1.96 Å (Ga–O, the film's atom first); contacts within 1.17 times their covalent radii and 0.7 Å of both atoms' shortest: Ga–O 5.0 per nm² at 1.96 Å, P–La 5.0 per nm² at 3.07 Å", "structure": {"cell_A": [[3.775, 0.0, 0.0], [0.0, 5.338, 0.0], [0.0, 0.0, 51.2]], "symbols": "O La Al O O O La Al O O O La Al O O O La Al O O O La Al O O O La Al O O O La Al O O Ga P Ga P Ga P Ga P Ga P Ga P Ga P Ga P Ga P Ga P", "substrate_atoms": 35, "positions_from_the_learned_potential_A": [[1.89, 4.32, 6.86], [0.0, 5.28, 7.83], [1.89, 2.82, 7.94], [0.0, 2.53, 7.76], [1.89, 1.28, 9.07], [1.89, 3.9, 9.39], [3.77, 2.65, 10.57], [1.89, 0.0, 10.55], [0.0, 0.02, 10.55], [1.89, 4.06, 11.96], [1.89, 1.38, 11.84], [0.0, 0.0, 13.22], [1.89, 2.67, 13.22], [0.0, 2.67, 13.22], [1.89, 1.33, 14.56], [1.89, 4.0, 14.56], [0.0, 2.67, 15.89], [1.89, 0.0, 15.89], [0.0, 0.0, 15.89], [1.89, 4.0, 17.23], [1.89, 1.33, 17.23], [0.0, 0.0, 18.56], [1.89, 2.67, 18.56], [0.0, 2.67, 18.56], [1.89, 1.39, 19.98], [1.89, 4.05, 19.85], [3.77, 2.68, 21.18], [1.89, 5.33, 21.25], [0.0, 0.02, 21.24], [1.89, 3.89, 22.42], [1.89, 1.12, 22.83], [0.0, 5.19, 23.99], [1.89, 2.69, 23.76], [0.0, 2.61, 23.72], [1.89, 3.95, 25.09], [0.01, 5.32, 43.72], [1.9, 4.18, 44.34], [1.9, 3.04, 42.25], [0.01, 1.68, 42.15], [0.01, 0.35, 40.2], [1.9, 4.33, 40.25], [1.9, 3.04, 38.29], [0.01, 1.68, 38.29], [0.01, 0.37, 36.35], [1.9, 4.35, 36.35], [1.9, 3.04, 34.4], [0.01, 1.68, 34.41], [0.01, 0.37, 32.46], [1.9, 4.35, 32.46], [1.9, 3.03, 30.52], [0.01, 1.68, 30.53], [0.01, 0.38, 28.56], [1.89, 4.36, 28.61], [1.89, 2.95, 26.75], [0.01, 1.57, 26.58]], "relaxed_positions_A": [[1.89, 4.32, 6.86], [0.0, 5.28, 7.83], [1.89, 2.82, 7.94], [0.0, 2.53, 7.76], [1.89, 1.28, 9.07], [1.89, 3.9, 9.39], [3.77, 2.65, 10.57], [1.89, 0.0, 10.55], [0.0, 0.02, 10.55], [1.89, 4.06, 11.96], [1.89, 1.38, 11.84], [0.0, 0.0, 13.22], [1.89, 2.67, 13.22], [0.0, 2.67, 13.22], [1.89, 1.33, 14.56], [1.89, 4.0, 14.56], [0.0, 2.67, 15.89], [1.89, 0.0, 15.89], [0.0, 0.0, 15.89], [1.89, 4.0, 17.23], [1.89, 1.33, 17.23], [0.0, 0.0, 18.56], [1.89, 2.67, 18.56], [0.0, 2.67, 18.56], [1.89, 1.4, 19.98], [1.89, 4.06, 19.83], [3.77, 2.66, 21.2], [1.89, 5.33, 21.26], [0.0, 0.02, 21.23], [1.89, 3.88, 22.41], [1.89, 1.13, 22.83], [0.0, 5.21, 24.03], [1.89, 2.71, 23.76], [0.0, 2.62, 23.73], [1.89, 3.98, 25.09], [0.01, 5.31, 43.76], [1.9, 4.16, 44.37], [1.9, 3.03, 42.29], [0.01, 1.66, 42.18], [0.01, 0.34, 40.24], [1.9, 4.32, 40.29], [1.89, 3.03, 38.33], [0.01, 1.67, 38.33], [0.01, 0.36, 36.38], [1.89, 4.34, 36.38], [1.89, 3.03, 34.44], [0.01, 1.67, 34.44], [0.01, 0.36, 32.5], [1.89, 4.34, 32.5], [1.89, 3.03, 30.56], [0.01, 1.67, 30.55], [0.01, 0.39, 28.59], [1.89, 4.36, 28.62], [1.89, 2.96, 26.77], [0.0, 1.57, 26.58]], "largest_force_eV_per_A": 0.044}, "notes_on_the_results": {"warnings": ["LaAlO₃'s bare levels, and so the dipole, are those of its partly filled plane, and may be far from a real surface's. So may the line-up, where the crystals hardly bond."]}, "run_times": ["structure search with the learned potential PET-MAD and D3 (55 atoms): 117 s on 16 vCPUs (Intel Xeon).", "r²SCAN+rVV10 potentials and edges of a bulk crystal in our DFT code, 2 runs (2 to 5 atoms): 3 to 4 s each on 16 vCPUs (AMD EPYC).", "HSE06 band edges of a bulk crystal in our DFT code, 2 runs (2 to 5 atoms): 5 to 8 s each on 16 vCPUs (AMD EPYC, Intel Xeon).", "r²SCAN+rVV10 relaxation of a slab in our DFT code, 3 runs (20 to 55 atoms): 35 to 112 s each on 16 vCPUs (AMD EPYC).", "r²SCAN+rVV10 single point of a slab in our DFT code, 3 runs (20 to 55 atoms): 7 to 26 s each on 16 vCPUs (AMD EPYC)."]}